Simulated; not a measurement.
{"subject": "a clean grain boundary", "material": "IrAl (CsCl type)", "boundary": "Σ19 (116)[1-10] symmetric tilt boundary", "method": "Plane-wave PAW DFT in our DFT code, at 0 K, without vibrations or spin–orbit coupling. The cell is a periodic bicrystal of 100 atoms, with two equivalent boundaries about 13 Å apart. r²SCAN relaxed its atoms (to 0.01 eV/Å, from a shaken start in place of the program's test for saddles) and its third vector, with the other two held at r²SCAN's bulk lattice. The boundary's energy is the bicrystal's excess over the perfect crystal, on the same k-points in the plane. The work of separation is the energy to part one boundary into two faces in the same repeat, so it has no plastic work and no larger reconstruction. The faces are as the cut leaves them, and may keep part of the boundary. They may also be rough, or rebuild within that repeat as they relax. r²SCAN relaxed the faces on a coarser mesh, and their energy is on the bicrystal's. The values in PBEsol and RPBE are single points on r²SCAN's structures, scaled evenly to each method's own bulk volume. The bicrystal's mesh has 60 k-points, a Gaussian smearing of 0.15 eV is extrapolated to none, and the smooth cutoff's middle is 570 eV in r²SCAN, 450 eV in PBEsol and 450 eV in RPBE. The search for lower electronic states was on for these energies.", "search": "Potentials only proposed the structures. 542 trials, many with annealing, varied the grains' slide and the boundary's number of atoms, in repeats of up to 2 coincidence cells, at the crystal's own composition. Most ran on the learned potential NEP89, and the learned potential PET-MAD ranked the best. The first two searches, which were independent, ended on the same energy. r²SCAN relaxed 4 candidates, and this is the lowest that ended soundly, or the simplest within 0.003 J/m² plus 0.7% of it. The cut is the weakest that the potential found in 737 trials, in the boundary's own repeat and a larger one. It tried flat and wavy cuts, and others from annealing which side each atom goes to, on a fitted count of broken bonds.", "lab_check": "Our energies of conducting compounds' boundaries have no lab check, as we found no usable measurement.", "our_tests": "These are of samples from all our crystals. Of 62 boundaries searched again, about three times as long and from other seeds, 4 fell by 3 to 5% in energy and no other by over 1%. In 30, grains 1.7 times as thick changed the energy by 1.3% on average (at most 6.5%), and the excess volume by 0.03 Å (10% of its mean). Relaxing 13 again, with no symmetry and the program's own tolerances and test for saddles, left 12 within 0.5%, while one grain of the other transformed. On six, VASP's r²SCAN was within 3% of our DFT code's in the work of separation, and in the energy within 4%, or 0.003 J/m² for a twin of 0.02.", "doubts": ["Its work of separation is an upper bound, as a larger repeat or a further search may find a weaker cut."], "geometry": {"relation": "The upper grain is the lower one turned by 180° about the boundary's normal.", "disorientation_deg": 26.5, "lower_grain's_directions": {"x": "[1-10]", "y": "[33-1]"}, "r²SCAN_lattice_constants_A": [2.994, 2.994, 2.994], "in_series": ["symmetric tilt about [1-10], at 26.5° (the tilt angle, which is 0° on (001))"]}, "boundary_energy_J_m2": {"r²SCAN": 1.306, "PBEsol": 1.267, "RPBE": 1.089}, "work_of_separation_J_m2": {"r²SCAN": 3.84, "PBEsol": 4.06, "RPBE": 3.22}, "agreement": "The methods agree on the sign of the boundary's energy, and span 17% of r²SCAN's value. The methods agree on the sign of the work of separation, and span 22% of r²SCAN's value.", "r²SCAN_plain_faces": {"about": "r²SCAN relaxed the perfect crystal's slab, 14 Å thick or more and in its smallest repeat, at the flat cut on this plane that the potential found weakest. Where the grains' planes differ, it's the mean of their two slabs. They weren't rebuilt, and here lie well above the faces that the boundary's own cut leaves. The work to those faces is the work of that cleaving less the boundary's energy.", "work_of_cleaving_the_perfect_crystal_J_m2": 5.66, "work_of_separation_to_those_faces_J_m2": 4.36}, "r²SCAN_form": {"about": "A bond joins unlike atoms within 3.24 Å, so any between like atoms go uncounted. An atom is disturbed if its nearest shells, of twelve or more atoms, lie, as a root mean square, over a tenth of the shortest bond from their places in either grain. A hole's radius is the distance from its middle to the nearest nucleus. Counts are for one boundary.", "excess_volume_A3_per_A2": 0.43, "repeat_in_coincidence_cells": 1, "repeat's_area_A2": 55.2, "the_boundary's_plane_is": "a glide plane", "disturbed_atoms_per_nm2": 36.2, "net_bonds_missing_per_nm2": 14.5, "bonds_cut_in_separation_per_nm2": 29.0, "shortest_distances_A": {"bicrystal": {"Al–Al": 2.62, "Al–Ir": 2.43, "Ir–Ir": 2.74}, "bulk": {"Al–Al": 2.99, "Al–Ir": 2.59, "Ir–Ir": 2.99}}, "roomiest_hole's_radius_A": {"bicrystal": 2.14, "bulk": 1.67}}, "r²SCAN_sites": {"about": "The 12 most disturbed of the boundary's unlike sites, and then the bulk's.", "columns": ["element", "height_over_the_boundary_A", "in_each_repeat", "bonds", "shortest_bond_A", "mean_bond_A", "voronoi_volume_A3", "bader_charge_e"], "rows": [["Ir", 0.69, 2, 7, 2.43, 2.51, 13.1, -3.04], ["Al", 0.64, 2, 7, 2.49, 2.53, 13.5, 2.25], ["Al", 1.07, 2, 6, 2.49, 2.71, 17.0, 2.12], ["Ir", 1.41, 2, 6, 2.49, 2.59, 15.6, -1.91], ["Al", 0.75, 2, 8, 2.59, 2.68, 14.7, 2.22], ["Ir", 0.74, 2, 8, 2.59, 2.66, 14.4, -2.23], ["Al", 1.96, 2, 7, 2.51, 2.59, 14.1, 2.26], ["Ir", 2.84, 2, 8, 2.51, 2.63, 14.0, -2.51], ["Ir", 2.03, 2, 7, 2.48, 2.57, 13.9, -2.11], ["Al", 2.76, 2, 8, 2.53, 2.61, 13.8, 2.3], ["Ir", 2.36, 2, 8, 2.51, 2.63, 13.8, -2.16], ["Al", 2.37, 2, 8, 2.43, 2.6, 13.6, 2.29], ["Ir", "bulk", null, 8, 2.59, 2.59, 13.4, -2.33], ["Al", "bulk", null, 8, 2.59, 2.59, 13.4, 2.33]]}, "r²SCAN_other_forms": [{"repeat_in_coincidence_cells": 2, "boundary_energy_J_m2": 1.547, "excess_volume_A3_per_A2": 0.5}, {"repeat_in_coincidence_cells": 1, "boundary_energy_J_m2": 1.593, "excess_volume_A3_per_A2": 0.48}], "r²SCAN_structure": {"about": "The relaxed bicrystal, in Cartesian Å. One boundary lies at z = 12.57, and the other at about 0.", "cell": [[4.234, 0.0, 0.0], [0.0, 13.049, 0.0], [0.0, 0.0, 25.147]], "atoms": ["Al 1.06 4.62 0.64", "Ir 1.06 11.23 0.69", "Ir 3.18 0.30 0.74", "Al 3.18 6.88 0.75", "Al 1.06 8.77 1.07", "Ir 1.06 2.26 1.41", "Al 3.18 10.78 1.96", "Ir 3.18 4.35 2.03", "Ir 1.06 6.45 2.36", "Al 1.06 12.98 2.37", "Al 3.18 1.93 2.76", "Ir 3.18 8.42 2.84", "Al 1.06 3.96 3.37", "Ir 1.06 10.49 3.41", "Ir 3.18 12.58 3.82", "Al 3.18 6.05 3.83", "Al 1.06 8.10 4.31", "Ir 1.06 1.56 4.36", "Al 3.18 10.12 4.81", "Ir 3.18 3.61 4.85", "Al 1.06 12.19 5.29", "Ir 1.06 5.69 5.30", "Al 3.18 1.21 5.79", "Ir 3.18 7.73 5.83", "Al 1.06 3.26 6.29", "Ir 1.06 9.79 6.29", "Ir 3.18 11.85 6.75", "Al 3.18 5.31 6.78", "Ir 1.06 0.83 7.27", "Al 1.06 7.38 7.28", "Ir 3.18 2.91 7.72", "Al 3.18 9.45 7.76", "Ir 1.06 4.97 8.21", "Al 1.06 11.47 8.26", "Al 3.18 0.47 8.74", "Ir 3.18 7.00 8.75", "Ir 1.06 9.09 9.16", "Al 1.06 2.56 9.20", "Ir 3.18 11.15 9.73", "Al 3.18 4.60 9.81", "Al 1.06 6.60 10.20", "Ir 1.06 0.07 10.21", "Ir 3.18 2.18 10.54", "Al 3.18 8.80 10.62", "Ir 1.06 4.27 11.17", "Al 1.06 10.81 11.51", "Al 3.18 12.70 11.82", "Ir 3.18 6.22 11.83", "Ir 1.06 8.34 11.89", "Al 1.06 1.90 11.93", "Al 3.18 8.42 13.21", "Ir 3.18 1.82 13.26", "Ir 1.06 12.75 13.31", "Al 1.06 6.17 13.33", "Al 3.18 4.28 13.64", "Ir 3.18 10.79 13.98", "Al 1.06 2.27 14.53", "Ir 1.06 8.70 14.61", "Ir 3.18 6.60 14.93", "Al 3.18 0.07 14.95", "Al 1.06 11.12 15.33", "Ir 1.06 4.62 15.41", "Al 3.18 9.09 15.94", "Ir 3.18 2.56 15.98", "Ir 1.06 0.47 16.40", "Al 1.06 7.00 16.41", "Al 3.18 4.95 16.88", "Ir 3.18 11.49 16.93", "Al 1.06 2.92 17.38", "Ir 1.06 9.44 17.42", "Al 3.18 0.86 17.87", "Ir 3.18 7.36 17.88", "Al 1.06 11.84 18.37", "Ir 1.06 5.32 18.40", "Al 3.18 9.79 18.86", "Ir 3.18 3.26 18.86", "Ir 1.06 1.20 19.32", "Al 1.06 7.74 19.35", "Ir 3.18 12.22 19.84", "Al 3.18 5.66 19.85", "Ir 1.06 10.13 20.30", "Al 1.06 3.60 20.34", "Ir 3.18 8.08 20.79", "Al 3.18 1.58 20.84", "Al 1.06 12.57 21.31", "Ir 1.06 6.05 21.32", "Ir 3.18 3.96 21.74", "Al 3.18 10.49 21.78", "Ir 1.06 1.90 22.31", "Al 1.06 8.45 22.39", "Al 3.18 6.45 22.77", "Ir 3.18 12.98 22.79", "Ir 1.06 10.87 23.11", "Al 1.06 4.25 23.19", "Ir 3.18 8.78 23.74", "Al 3.18 2.24 24.08", "Al 1.06 0.35 24.39", "Ir 1.06 6.83 24.41", "Ir 3.18 4.71 24.46", "Al 3.18 11.15 24.51"]}, "run_times": ["search for the boundary's low forms, on the learned potential NEP89 (in LAMMPS) and the learned potential PET-MAD, 2 runs: 587 to 642 s each on 16 vCPUs (AMD EPYC).", "r²SCAN relaxation of the bulk, in our DFT code (2 atoms): 16 s on 16 vCPUs (AMD EPYC).", "r²SCAN relaxation of one form of the boundary, with single points of it and of the perfect crystal, in our DFT code, 3 runs (100 atoms): 355 to 786 s each on 16 vCPUs (AMD EPYC, Intel Xeon).", "r²SCAN relaxation of one form of the boundary, with single points of it and of the perfect crystal, in our DFT code (212 atoms): 824 s on 32 vCPUs (AMD EPYC).", "r²SCAN single points of the bicrystal and the perfect crystal, in our DFT code, 3 runs (100 to 212 atoms): 695 to 3,200 s each on 32 vCPUs (AMD EPYC).", "search for the weakest cut, on the learned potential PET-MAD, 2 runs (100 to 200 atoms): 48 to 70 s each on 16 vCPUs (Intel Xeon).", "r²SCAN relaxation and single point of the cleaved cell, in our DFT code, 2 runs (100 atoms): 718 to 3,725 s each on 32 vCPUs (AMD EPYC, Intel Xeon).", "search for the weakest cut, by annealing on broken bonds and then on the learned potential PET-MAD, 2 runs (100 to 200 atoms): 108 to 156 s each on 16 vCPUs (AMD EPYC).", "r²SCAN relaxation and single point of the cleaved cell, in our DFT code, 2 runs (58 to 100 atoms): 40 to 86 s each on one H100.", "PBEsol relaxation of the bulk, in our DFT code (2 atoms): 14 s on 16 vCPUs (AMD EPYC).", "PBEsol single points of the bicrystal and the perfect crystal, in our DFT code (100 atoms): 227 s on 16 vCPUs (AMD EPYC).", "PBEsol single point of the cleaved cell, in our DFT code (100 atoms): 33 s on one H100.", "RPBE relaxation of the bulk, in our DFT code (2 atoms): 12 s on 16 vCPUs (AMD EPYC).", "RPBE single points of the bicrystal and the perfect crystal, in our DFT code (100 atoms): 241 s on 16 vCPUs (AMD EPYC).", "RPBE single point of the cleaved cell, in our DFT code (100 atoms): 28 s on one H100.", "search for the perfect crystal's weakest flat cut, on the learned potential PET-MAD (58 atoms): 37 s on 8 vCPUs (AMD EPYC)."]}